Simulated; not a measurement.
{"series": "Nb clusters on α-cristobalite SiO₂(101) with 4.9 F per nm²", "what_changes": "the number of atoms", "about": "These values are gathered from the members' own records, and the series may have further members that aren't given here. A pair of members is compared in the methods that have both. The methods disagree on it if two put it in opposite orders, each by more than any stated margin, and it's otherwise too close to tell if one is within that margin. Signs are counted likewise. A percentage is null where the mean size is within the margin. Agreement between methods doesn't show that they're right.", "quantities": [{"quantity": "heaped less flat, for the whole cluster (positive if flat is lower), in eV", "methods_and_checks": ["Slab DFT in our DFT code, on the lowest flat and heaped clusters that a search with learned potentials and DFT found. Each semilocal method relaxed those, and any hybrid's or VASP's values are single points. A positive binding is a gain. One that breaks or much stretches a bond of the slab counts as reacted, and is used only where no other was found, or where most clusters react. A cluster is heaped if an atom sits on top of others, or stands over 1.2 Å above one and clearly further from the slab, so an upright one counts. Any other is called flat, and can be tilted, puckered or even three-dimensional. Either may be a saddle. This method missed our own marks against measurements. In r²SCAN+rVV10, dimers' binding on metals had a median error of 47% (0.09 eV; always guessing the measured median gives 34%), too strong in 6 of 14, with the right sign in 10 of 11 changes over 0.1 eV. Lone atoms' binding, nearly all on metals, had a median error of 26% (0.53 eV; always guessing the measured median gives 15%), too strong in 21 of 26, with the right sign in 48 of 62 changes over 0.1 eV. Whether the flat cluster of six is the lower gave the observed wetting in 50 of 59 pairs, and wrongly said 'wets' in 9 and 'does not wet' in 0, while guessing that metals alone are wetted gets 50. No nitride, silica or passivated face was among these. The search can miss a form's lowest cluster, and the slab, its mesh or a sheet's cell can be too small. A search of twice the effort from another seed, on 25 random pairs whose surface mostly stays intact, ended over 0.1 eV lower for 8 of 129 structures and as much higher for 1 (by at most 1.2 eV, or 11% of that one's binding against free atoms). It found 6 forms that the first hadn't, and missed 3. With a denser mesh (and a metal one layer thicker) or a wider sheet, the binding per atom of 12 clusters of four against free atoms moved by at most 0.09 eV (2%). Heaped less flat moved by at most 0.11 eV (10% of its mean size), but for one case whose new search missed the lowest heap, by 2.0 eV."], "members": [{"member": "2 atoms", "note": "Its flat form's atoms differ in height by 1.0 Å, so that form isn't a level layer. A reacted structure lies 1.0 eV lower in r²SCAN+rVV10. Its own record lists doubts.", "r²SCAN+rVV10": 0.92, "PBEsol": 0.98, "HSE06+D3(BJ)": 0.77}, {"member": "4 atoms", "note": "A reacted structure lies 1.3 eV lower in r²SCAN+rVV10. Its own record lists doubts.", "r²SCAN+rVV10": -0.12, "PBEsol": -0.36, "rev-vdW-DF2": -0.42, "HSE06+D3(BJ)": -0.19}, {"member": "6 atoms", "note": "A reacted structure lies 1.2 eV lower in r²SCAN+rVV10. Its own record lists doubts.", "r²SCAN+rVV10": -3.12, "PBEsol": -3.27, "rev-vdW-DF2": -3.24, "HSE06+D3(BJ)": -3.19}], "agreement": {"margin": 0.05, "all methods": {"on_each_member's_sign": {"agree": 3, "disagree": 0}, "on_each_pair's_order": {"agree": 3, "disagree": 0}}, "PBEsol against r²SCAN+rVV10": {"on_each_member's_sign": {"agree": 3, "disagree": 0}, "on_each_pair's_order": {"agree": 3, "disagree": 0}, "mean_difference": -0.11, "mean_absolute_difference_as_percent_of_the_mean_size": 10.8, "mean_absolute_difference_in_changes_between_members_as_percent_of_their_mean_size": 7.4}, "HSE06+D3(BJ) against r²SCAN+rVV10": {"on_each_member's_sign": {"agree": 3, "disagree": 0}, "on_each_pair's_order": {"agree": 3, "disagree": 0}, "mean_difference": -0.0967, "mean_absolute_difference_as_percent_of_the_mean_size": 7.0, "mean_absolute_difference_in_changes_between_members_as_percent_of_their_mean_size": 2.0}, "rev-vdW-DF2 against r²SCAN+rVV10": {"on_each_member's_sign": {"agree": 2, "disagree": 0}, "on_each_pair's_order": {"agree": 1, "disagree": 0}, "mean_difference": -0.21, "mean_absolute_difference_as_percent_of_the_mean_size": 13.0, "mean_absolute_difference_in_changes_between_members_as_percent_of_their_mean_size": 6.0}}}, {"quantity": "binding of the last atom, against a lone adatom, in eV", "methods_and_checks": ["Slab DFT in our DFT code, on the lowest flat and heaped clusters that a search with learned potentials and DFT found. Each semilocal method relaxed those, and any hybrid's or VASP's values are single points. A positive binding is a gain. One that breaks or much stretches a bond of the slab counts as reacted, and is used only where no other was found, or where most clusters react. A cluster is heaped if an atom sits on top of others, or stands over 1.2 Å above one and clearly further from the slab, so an upright one counts. Any other is called flat, and can be tilted, puckered or even three-dimensional. Either may be a saddle. This method missed our own marks against measurements. In r²SCAN+rVV10, dimers' binding on metals had a median error of 47% (0.09 eV; always guessing the measured median gives 34%), too strong in 6 of 14, with the right sign in 10 of 11 changes over 0.1 eV. Lone atoms' binding, nearly all on metals, had a median error of 26% (0.53 eV; always guessing the measured median gives 15%), too strong in 21 of 26, with the right sign in 48 of 62 changes over 0.1 eV. Whether the flat cluster of six is the lower gave the observed wetting in 50 of 59 pairs, and wrongly said 'wets' in 9 and 'does not wet' in 0, while guessing that metals alone are wetted gets 50. No nitride, silica or passivated face was among these. The search can miss a form's lowest cluster, and the slab, its mesh or a sheet's cell can be too small. A search of twice the effort from another seed, on 25 random pairs whose surface mostly stays intact, ended over 0.1 eV lower for 8 of 129 structures and as much higher for 1 (by at most 1.2 eV, or 11% of that one's binding against free atoms). It found 6 forms that the first hadn't, and missed 3. With a denser mesh (and a metal one layer thicker) or a wider sheet, the binding per atom of 12 clusters of four against free atoms moved by at most 0.09 eV (2%). Heaped less flat moved by at most 0.11 eV (10% of its mean size), but for one case whose new search missed the lowest heap, by 2.0 eV."], "members": [{"member": "2 atoms", "note": "Its flat form's atoms differ in height by 1.0 Å, so that form isn't a level layer. A reacted structure lies 1.0 eV lower in r²SCAN+rVV10. Its own record lists doubts.", "r²SCAN+rVV10": 4.0, "PBEsol": 5.6, "rev-vdW-DF2": 5.14, "HSE06+D3(BJ)": 3.79}, {"member": "3 atoms", "note": "Its flat form's atoms differ in height by 1.3 Å, so that form isn't a level layer. A reacted structure lies 2.2 eV lower in r²SCAN+rVV10. Its own record lists doubts.", "r²SCAN+rVV10": 4.12, "PBEsol": 5.3, "rev-vdW-DF2": 4.97}, {"member": "4 atoms", "note": "A reacted structure lies 1.3 eV lower in r²SCAN+rVV10. Its own record lists doubts.", "r²SCAN+rVV10": 4.16, "PBEsol": 5.23, "rev-vdW-DF2": 5.02}, {"member": "5 atoms", "note": "A reacted structure lies 1.1 eV lower in r²SCAN+rVV10. Its own record lists doubts.", "r²SCAN+rVV10": 4.8, "PBEsol": 5.74, "rev-vdW-DF2": 5.39}, {"member": "6 atoms", "note": "A reacted structure lies 1.2 eV lower in r²SCAN+rVV10. Its own record lists doubts.", "r²SCAN+rVV10": 4.55, "PBEsol": 5.79, "rev-vdW-DF2": 5.33}], "agreement": {"margin": 0.05, "all methods": {"on_each_member's_sign": {"agree": 5, "disagree": 0}, "on_each_pair's_order": {"agree": 6, "disagree": 2, "too_close_to_tell": 2}}, "PBEsol against r²SCAN+rVV10": {"on_each_member's_sign": {"agree": 5, "disagree": 0}, "on_each_pair's_order": {"agree": 6, "disagree": 2, "too_close_to_tell": 2}, "mean_difference": 1.21, "mean_absolute_difference_as_percent_of_the_mean_size": 27.9, "mean_absolute_difference_in_changes_between_members_as_percent_of_their_mean_size": 73.4}, "rev-vdW-DF2 against r²SCAN+rVV10": {"on_each_member's_sign": {"agree": 5, "disagree": 0}, "on_each_pair's_order": {"agree": 7, "disagree": 2, "too_close_to_tell": 1}, "mean_difference": 0.844, "mean_absolute_difference_as_percent_of_the_mean_size": 19.5, "mean_absolute_difference_in_changes_between_members_as_percent_of_their_mean_size": 58.1}}}, {"quantity": "energy per atom over the bulk metal, in eV", "methods_and_checks": ["Slab DFT in our DFT code, on the lowest flat and heaped clusters that a search with learned potentials and DFT found. Each semilocal method relaxed those, and any hybrid's or VASP's values are single points. A positive binding is a gain. One that breaks or much stretches a bond of the slab counts as reacted, and is used only where no other was found, or where most clusters react. A cluster is heaped if an atom sits on top of others, or stands over 1.2 Å above one and clearly further from the slab, so an upright one counts. Any other is called flat, and can be tilted, puckered or even three-dimensional. Either may be a saddle. This method missed our own marks against measurements. In r²SCAN+rVV10, dimers' binding on metals had a median error of 47% (0.09 eV; always guessing the measured median gives 34%), too strong in 6 of 14, with the right sign in 10 of 11 changes over 0.1 eV. Lone atoms' binding, nearly all on metals, had a median error of 26% (0.53 eV; always guessing the measured median gives 15%), too strong in 21 of 26, with the right sign in 48 of 62 changes over 0.1 eV. Whether the flat cluster of six is the lower gave the observed wetting in 50 of 59 pairs, and wrongly said 'wets' in 9 and 'does not wet' in 0, while guessing that metals alone are wetted gets 50. No nitride, silica or passivated face was among these. The search can miss a form's lowest cluster, and the slab, its mesh or a sheet's cell can be too small. A search of twice the effort from another seed, on 25 random pairs whose surface mostly stays intact, ended over 0.1 eV lower for 8 of 129 structures and as much higher for 1 (by at most 1.2 eV, or 11% of that one's binding against free atoms). It found 6 forms that the first hadn't, and missed 3. With a denser mesh (and a metal one layer thicker) or a wider sheet, the binding per atom of 12 clusters of four against free atoms moved by at most 0.09 eV (2%). Heaped less flat moved by at most 0.11 eV (10% of its mean size), but for one case whose new search missed the lowest heap, by 2.0 eV."], "members": [{"member": "2 atoms", "note": "Its flat form's atoms differ in height by 1.0 Å, so that form isn't a level layer. A reacted structure lies 1.0 eV lower in r²SCAN+rVV10. Its own record lists doubts.", "r²SCAN+rVV10": 4.31, "PBEsol": 4.49, "rev-vdW-DF2": 4.32}, {"member": "3 atoms", "note": "Its flat form's atoms differ in height by 1.3 Å, so that form isn't a level layer. A reacted structure lies 2.2 eV lower in r²SCAN+rVV10. Its own record lists doubts.", "r²SCAN+rVV10": 3.61, "PBEsol": 3.66, "rev-vdW-DF2": 3.52}, {"member": "4 atoms", "note": "A reacted structure lies 1.3 eV lower in r²SCAN+rVV10. Its own record lists doubts.", "r²SCAN+rVV10": 3.24, "PBEsol": 3.26, "rev-vdW-DF2": 3.11}, {"member": "5 atoms", "note": "A reacted structure lies 1.1 eV lower in r²SCAN+rVV10. Its own record lists doubts.", "r²SCAN+rVV10": 2.9, "PBEsol": 2.92, "rev-vdW-DF2": 2.79}, {"member": "6 atoms", "note": "A reacted structure lies 1.2 eV lower in r²SCAN+rVV10. Its own record lists doubts.", "r²SCAN+rVV10": 2.71, "PBEsol": 2.68, "rev-vdW-DF2": 2.58}], "agreement": {"margin": 0.04, "all methods": {"on_each_member's_sign": {"agree": 5, "disagree": 0}, "on_each_pair's_order": {"agree": 10, "disagree": 0}}, "PBEsol against r²SCAN+rVV10": {"on_each_member's_sign": {"agree": 5, "disagree": 0}, "on_each_pair's_order": {"agree": 10, "disagree": 0}, "mean_difference": 0.048, "mean_absolute_difference_as_percent_of_the_mean_size": 1.8, "mean_absolute_difference_in_changes_between_members_as_percent_of_their_mean_size": 11.5}, "rev-vdW-DF2 against r²SCAN+rVV10": {"on_each_member's_sign": {"agree": 5, "disagree": 0}, "on_each_pair's_order": {"agree": 10, "disagree": 0}, "mean_difference": -0.09, "mean_absolute_difference_as_percent_of_the_mean_size": 2.8, "mean_absolute_difference_in_changes_between_members_as_percent_of_their_mean_size": 8.2}}}]}